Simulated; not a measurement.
{"formula": "Zr4GaGe3", "space_group": "Pm", "property": "plasma frequency and Fermi velocity", "method": {"name": "r²SCAN", "program": "The DFT code and BoltzTraP2 26.3.1", "known_error": "In our tests on 28 metals, its plasma frequencies missed the measured ones by 13% in the median and were mostly too high, most of all in the magnets Fe and FeSn, at 1.7 and 2.6 times the measured."}, "notes": ["BoltzTraP2 interpolated the bands from 981 irreducible k-points. The sums over the Fermi surface are at 300 K, without spin–orbit coupling. The plasma frequency is Drude's, unscreened. All electrons are taken to have one mean free path λ, which isn't calculated. Correlations that make electrons heavier are left out."], "structure": {"cell": {"a": 5.429, "b": 3.874, "c": 7.18, "beta": 89.87}, "sites": [["Zr", "1a", 0, 0, 0], ["Zr", "1a", 0.2391, 0, 0.4986], ["Zr", "1b", 0.4841, 0.5, 0.8576], ["Zr", "1b", 0.7311, 0.5, 0.354], ["Ga", "1a", 0.7153, 0, 0.6351], ["Ge", "1a", 0.5225, 0, 0.1286], ["Ge", "1b", 0.0028, 0.5, 0.7192], ["Ge", "1b", 0.2091, 0.5, 0.2259]], "relaxed_in": "r²SCAN", "starting_structure": "a guess, made by putting other elements into another crystal's structure, and relaxing or resizing it with learned potentials"}, "values": {"plasma_frequency_eV": 3.04, "rms_fermi_velocity_1e5_m_per_s": 4.02, "resistivity_times_mean_free_path_1e-16_ohm_m2": 22.9, "lowest_plasma_frequency_eV": 2.35, "highest_plasma_frequency_eV": 3.73, "resistivity_times_mean_free_path_along_best_axis_1e-16_ohm_m2": 15.4, "resistivity_times_mean_free_path_along_worst_axis_1e-16_ohm_m2": 36.3}, "ground_state": {"method": "r²SCAN", "program": "dft", "energy_above_hull_meV_per_atom": 0, "magnetic_order": "none"}, "notes_on_the_results": {"notes": ["The plasma frequency is 3.73 eV along b, 2.87 at 8° from a and 2.35 at 8° from the normal to the ab plane, with a root mean square of 3.04. On their own k-mesh, these sums have 0.41 states per eV and atom at the Fermi level.", "The resistivity times λ is 15.4 × 10⁻¹⁶ Ω m² along b, 26.2 at 12° from a and 36.3 at 12° from the normal to the ab plane, with a harmonic mean of 22.9."]}, "run_times": {"this_property": ["r²SCAN single point with band energies, 5 runs (8 atoms, 280 k-points): from 14 s (bands at 145 k-points) to 43 s (bands at 981 k-points) on 16 vCPUs (AMD EPYC), summing to 1.9 min.", "BoltzTraP2, band interpolation and Boltzmann transport, 3 runs (8 atoms): from 4 s (5 bands, 145 irreducible k-points) to 7 s (6 bands, 981 irreducible k-points) on 4 vCPUs (AMD EPYC), summing to 15 s.", "Together these used 31 vCPU-minutes."]}}